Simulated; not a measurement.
{"material": "P6₃/mmc BN(0001) on P4₂/mnm MgF₂(110)", "family": "junctions of semiconductors and insulators", "design": {"substrate": "MgF2", "film": "BN", "fit": 1}, "method": "One abrupt interface between two stoichiometric slabs in vacuum, at 0 K, with the film strained to the substrate. Indices are on the axes of each space group's standard setting. Each crystal was relaxed beforehand in r²SCAN+rVV10 in VASP. The learned potential PET-MAD ranked its faces and endings, and with D3 chose the arrangement, and but for magnetic metals and some other magnets set the film's thinning and inner displacements and each slab's far face, which DFT holds as they are. r²SCAN+rVV10 in our DFT code (PAW, 480 eV, dipole correction) relaxed up to 6 Å on each side of the interface, and the same atoms of each slab alone, for up to three pairs of endings. The values are those of the pair with the highest work of separation less the cost of its two cuts, which is the potential's less what the bare slabs gain in DFT. Band edges are those of the unstrained bulk crystals in HSE06, plus any spin–orbit shift from r²SCAN in VASP, lined up by the atoms' potentials in each slab's middle, and followed to the interface along any field there.", "check_against_measurements": {"summary": "The valence offsets were compared with published measurements on 103 pairs, whatever face was measured, and the conduction offsets on 40, many of them derived from measured gaps. They were 0.91 and 0.93 eV off (root mean square). Half of the valence offsets were within 0.38 eV, but 19 missed by over 1 eV, and the worst by 3.9 eV. Sorted afterwards, those with a face that is said to be made neutral by a partly filled plane, or with a warning of a field, did no better than predicting no change, and those with a gap of over 6 eV were about 1.2 eV off. The work and the dipole are unchecked. About a fifth of the library was added after this comparison: most of its magnets, ordered alloys and semimetals, every crystal of over 24 atoms, and those with Pr, Nd or a noble gas.", "properties": {"valence offset": {"bar": "missed, with a mean error in a change of 0.92 eV, against a bar of 0.35 and 1.76 for predicting no change", "least_change_taken_as_resolved": "0.95 eV"}, "conduction offset": {"bar": "missed, with a mean error in a change of 0.70 eV, against a bar of 0.35 and 1.42 for predicting no change", "least_change_taken_as_resolved": "0.95 eV"}}}, "warnings": ["Nothing tests how far the two crystals would react in time, or whether this interface could be grown. Other faces, endings or oxygen contents can give very different values."], "substrate": {"formula": "MgF2", "space_group": "P4_2/mnm", "lattice_lengths_A": [4.586, 4.586, 3.027], "face": "(110)", "cells_in_the_ending": 1, "outer_planes_before_relaxing": "F, Mg₂F₂ at 1.3 Å, F at 2.6 Å", "on_the_relaxed_bare_face": "each element's outermost atom lies at a depth of 0.0 Å for F and 1.1 Å for Mg", "hse06_gap_eV": 9.63, "r2scan_rvv10_gap_without_spin_orbit_coupling_eV": 8.14, "spin_orbit_coupling_included": false, "bare_ionisation_energy_eV": 11.37, "bare_electron_affinity_eV": 1.74}, "film": {"formula": "BN", "space_group": "P6_3/mmc", "lattice_lengths_A": [2.502, 2.502, 6.471], "face": "(0001)", "cells_in_the_ending": 1, "outer_planes_before_relaxing": "BN, BN at 3.2 Å", "on_the_relaxed_bare_face": "each element's outermost atom lies at a depth of 0.0 Å for B and 0.0 Å for N", "note": "The lattice lengths are the unstrained crystal's, and the bare levels the strained film's.", "hse06_gap_eV": 5.52, "r2scan_rvv10_gap_without_spin_orbit_coupling_eV": 4.72, "spin_orbit_coupling_included": false, "bare_ionisation_energy_eV": 6.53, "bare_electron_affinity_eV": 1.01}, "fit": "11 cells of BN(0001) on 3 of MgF₂(110), with [5-4-10] along [1-10], in 58.9 Å² and 240 atoms; the film is strained by +2.3% and −3.5% in the plane and +0.3% along its normal", "values": {"valence_offset_eV": 4.71, "conduction_offset_eV": 0.6, "work_of_separation_J_per_m2": 0.27, "shortest_distance_across_A": 2.7, "interface_dipole_eV": -0.14, "alignment": "staggered (type II), with the lower conduction edge in MgF₂ and the higher valence edge in BN"}, "standard_errors": {}, "definitions": {"valence_offset_eV": "The film's valence edge less the substrate's.", "conduction_offset_eV": "The film's conduction edge less the substrate's.", "work_of_separation_J_per_m2": "The energy to part the interface into two relaxed slabs, with the film still strained.", "shortest_distance_across_A": "The shortest distance between an atom of the substrate and one of the film.", "interface_dipole_eV": "How far joining raises the film's levels against the substrate's, from where a common vacuum level puts them."}, "search": ["the learned potential PET-MAD, with D3's dispersion, relaxed 32 placings, and has a work of separation of 0.35 J/m² for this one", "MgF₂ ends, before relaxing and in one cell of its face, in F, Mg₂F₂ at 1.3 Å, F at 2.6 Å", "BN ends, before relaxing and in one cell of its face, in BN, BN at 3.2 Å"], "other_endings": [], "bonding": "shortest distance across 2.70 Å (B–F, the film's atom first); contacts within 1.17 times their covalent radii and 0.7 Å of both atoms' shortest: none", "structure": {"cell_A": [[0.0, 6.486, 0.0], [-9.08, 0.0, 0.0], [0.0, 0.0, 51.2]], "symbols": "F Mg Mg F F F F Mg Mg F F F F Mg Mg F F F F Mg Mg F F F F Mg Mg F F F F Mg Mg F F F F Mg Mg F F F F Mg Mg F F F F Mg Mg F F F F Mg Mg F F F F Mg Mg F F F F Mg Mg F F F F Mg Mg F F F F Mg Mg F F F F Mg Mg F F F F Mg Mg F F F F Mg Mg F F F F Mg Mg F F F B N B N B N B N B N B N B N B N B N B N B N B N B N B N B N B N B N B N B N B N B N B N B N B N B N B N B N B N B N B N B N B N B N B N B N B N B N B N B N B N B N B N B N B N B N B N B N B N B N B N B N B N B N B N B N B N B N B N B N B N B N B N B N B N B N B N", "substrate_atoms": 108, "positions_from_the_learned_potential_A": [[-6.06, 0.01, 6.6], [-6.05, 3.24, 8.01], [-4.54, 0.0, 7.76], [-4.54, 2.02, 7.8], [-4.54, 4.47, 7.79], [-6.06, 6.48, 9.16], [-6.05, 3.25, 9.92], [-6.05, 0.0, 11.13], [-4.54, 3.24, 11.21], [-4.54, 5.2, 11.17], [-4.54, 1.29, 11.17], [-6.05, 3.24, 12.46], [-6.05, 0.0, 13.15], [-6.05, 3.24, 14.43], [-4.54, 0.0, 14.43], [-4.54, 1.96, 14.43], [-4.54, 4.52, 14.43], [-6.05, 0.0, 15.71], [-6.05, 3.24, 16.39], [-6.05, 0.0, 17.67], [-4.54, 3.24, 17.67], [-4.54, 5.21, 17.67], [-4.54, 1.28, 17.67], [-6.05, 3.24, 18.95], [-6.05, 0.0, 19.63], [-6.05, 3.24, 20.94], [-4.54, 6.48, 20.87], [-4.54, 1.95, 20.95], [-4.54, 4.53, 20.94], [-6.05, 6.48, 22.18], [-6.06, 3.25, 22.92], [-6.05, 0.01, 24.08], [-4.54, 3.24, 24.29], [-4.54, 5.26, 24.33], [-4.53, 1.23, 24.31], [-6.05, 3.24, 25.46], [-3.03, 0.01, 6.6], [-3.02, 3.24, 8.01], [-1.52, 0.0, 7.76], [-1.51, 2.02, 7.8], [-1.51, 4.47, 7.79], [-3.03, 6.48, 9.16], [-3.03, 3.25, 9.92], [-3.03, 0.0, 11.13], [-1.51, 3.24, 11.21], [-1.51, 5.2, 11.17], [-1.51, 1.29, 11.17], [-3.03, 3.24, 12.46], [-3.03, 0.0, 13.15], [-3.03, 3.24, 14.43], [-1.51, 0.0, 14.43], [-1.51, 1.96, 14.43], [-1.51, 4.52, 14.43], [-3.03, 0.0, 15.71], [-3.03, 3.24, 16.39], [-3.03, 0.0, 17.67], [-1.51, 3.24, 17.67], [-1.51, 5.21, 17.67], [-1.51, 1.28, 17.67], [-3.03, 3.24, 18.95], [-3.03, 0.0, 19.63], [-3.03, 3.24, 20.94], [-1.51, 6.48, 20.88], [-1.51, 1.95, 20.95], [-1.51, 4.53, 20.94], [-3.03, 6.48, 22.19], [-3.02, 3.25, 22.92], [-3.02, 6.48, 24.1], [-1.52, 3.24, 24.3], [-1.51, 5.26, 24.33], [-1.51, 1.23, 24.31], [-3.03, 3.23, 25.45], [-0.0, 0.01, 6.6], [-9.08, 3.24, 8.01], [-7.57, 0.0, 7.76], [-7.56, 2.02, 7.8], [-7.56, 4.47, 7.79], [-0.0, 6.48, 9.16], [-0.0, 3.25, 9.92], [-9.08, 0.0, 11.13], [-7.57, 3.24, 11.21], [-7.57, 5.2, 11.17], [-7.57, 1.29, 11.17], [0.0, 3.24, 12.46], [0.0, 0.0, 13.15], [0.0, 3.24, 14.43], [-7.57, 0.0, 14.43], [-7.57, 1.96, 14.43], [-7.57, 4.52, 14.43], [0.0, 0.0, 15.71], [0.0, 3.24, 16.39], [0.0, 0.0, 17.67], [-7.57, 3.24, 17.67], [-7.57, 5.21, 17.67], [-7.57, 1.28, 17.67], [0.0, 3.24, 18.95], [0.0, 0.0, 19.63], [-0.0, 3.24, 20.94], [-7.57, 6.48, 20.87], [-7.57, 1.95, 20.95], [-7.57, 4.53, 20.94], [-9.08, 6.48, 22.19], [-9.08, 3.25, 22.92], [-9.08, 0.0, 24.1], [-7.57, 3.25, 24.31], [-7.56, 5.26, 24.34], [-7.56, 1.23, 24.31], [-0.01, 3.23, 25.46], [-0.37, 1.77, 44.6], [-1.46, 0.8, 44.6], [-1.5, 0.76, 41.26], [-0.4, 1.72, 41.27], [-0.39, 1.75, 37.93], [-1.49, 0.79, 37.93], [-1.49, 0.78, 34.68], [-0.39, 1.75, 34.68], [-0.39, 1.77, 31.35], [-1.49, 0.8, 31.35], [-1.5, 0.76, 27.97], [-0.41, 1.73, 28.04], [-2.02, 3.54, 44.6], [-3.11, 2.57, 44.6], [-3.15, 2.52, 41.26], [-2.05, 3.49, 41.27], [-2.04, 3.52, 37.93], [-3.14, 2.56, 37.93], [-3.14, 2.55, 34.68], [-2.05, 3.52, 34.68], [-2.05, 3.54, 31.35], [-3.14, 2.57, 31.35], [-3.15, 2.54, 28.0], [-2.06, 3.5, 28.08], [-1.19, 5.9, 44.6], [-2.29, 4.93, 44.6], [-2.32, 4.88, 41.26], [-1.23, 5.85, 41.27], [-1.22, 5.88, 37.93], [-2.31, 4.91, 37.93], [-2.31, 4.91, 34.68], [-1.22, 5.88, 34.68], [-1.22, 5.9, 31.35], [-2.31, 4.93, 31.35], [-2.33, 4.88, 27.99], [-1.23, 5.85, 27.95], [-4.5, 2.95, 44.6], [-5.59, 1.98, 44.6], [-5.62, 1.94, 41.26], [-4.53, 2.9, 41.27], [-4.52, 2.93, 37.93], [-5.61, 1.97, 37.93], [-5.62, 1.96, 34.68], [-4.52, 2.93, 34.68], [-4.52, 2.95, 31.35], [-5.62, 1.98, 31.35], [-5.63, 1.95, 28.02], [-4.54, 2.91, 28.06], [-3.67, 5.31, 44.6], [-4.77, 4.34, 44.6], [-4.8, 4.29, 41.26], [-3.71, 5.26, 41.27], [-3.69, 5.29, 37.93], [-4.79, 4.32, 37.93], [-4.79, 4.32, 34.68], [-3.7, 5.29, 34.68], [-3.7, 5.31, 31.34], [-4.79, 4.34, 31.35], [-4.81, 4.29, 28.03], [-3.71, 5.27, 27.96], [-2.85, 1.18, 44.6], [-3.94, 0.22, 44.6], [-3.97, 0.17, 41.26], [-2.88, 1.13, 41.27], [-2.87, 1.16, 37.93], [-3.96, 0.2, 37.93], [-3.96, 0.19, 34.68], [-2.87, 1.16, 34.68], [-2.87, 1.18, 31.34], [-3.96, 0.21, 31.34], [-3.98, 0.17, 27.95], [-2.89, 1.14, 27.94], [-6.97, 2.36, 44.6], [-8.07, 1.39, 44.6], [-8.1, 1.35, 41.26], [-7.01, 2.31, 41.27], [-7.0, 2.34, 37.93], [-8.09, 1.38, 37.93], [-8.09, 1.37, 34.68], [-7.0, 2.34, 34.68], [-7.0, 2.36, 31.35], [-8.09, 1.39, 31.35], [-8.11, 1.35, 28.03], [-7.02, 2.32, 28.09], [-6.15, 4.72, 44.6], [-7.24, 3.75, 44.6], [-7.27, 3.7, 41.26], [-6.18, 4.67, 41.27], [-6.17, 4.7, 37.93], [-7.26, 3.73, 37.93], [-7.27, 3.73, 34.68], [-6.17, 4.7, 34.68], [-6.17, 4.72, 31.35], [-7.27, 3.75, 31.35], [-7.28, 3.71, 28.11], [-6.19, 4.68, 28.08], [-5.32, 0.59, 44.6], [-6.42, 6.11, 44.6], [-6.45, 6.06, 41.26], [-5.36, 0.54, 41.27], [-5.35, 0.57, 37.93], [-6.44, 6.09, 37.93], [-6.44, 6.09, 34.68], [-5.35, 0.57, 34.68], [-5.35, 0.59, 31.34], [-6.44, 6.11, 31.35], [-6.46, 6.06, 28.02], [-5.37, 0.55, 27.95], [-8.62, 4.13, 44.6], [-0.64, 3.16, 44.6], [-0.67, 3.11, 41.26], [-8.66, 4.08, 41.27], [-8.65, 4.11, 37.93], [-0.66, 3.14, 37.93], [-0.66, 3.14, 34.68], [-8.65, 4.11, 34.68], [-8.65, 4.13, 31.35], [-0.66, 3.16, 31.35], [-0.68, 3.12, 28.08], [-8.66, 4.09, 28.14], [-7.8, 0.0, 44.6], [-8.89, 5.52, 44.6], [-8.93, 5.47, 41.26], [-7.83, 6.44, 41.27], [-7.82, 6.47, 37.93], [-8.92, 5.5, 37.93], [-8.92, 5.5, 34.68], [-7.82, 6.46, 34.68], [-7.82, 0.0, 31.35], [-8.92, 5.52, 31.35], [-8.93, 5.47, 28.04], [-7.84, 6.44, 27.99]], "relaxed_positions_A": [[-6.06, 0.01, 6.6], [-6.05, 3.24, 8.01], [-4.54, 0.0, 7.76], [-4.54, 2.02, 7.8], [-4.54, 4.47, 7.79], [-6.06, 6.48, 9.16], [-6.05, 3.25, 9.92], [-6.05, 0.0, 11.13], [-4.54, 3.24, 11.21], [-4.54, 5.2, 11.17], [-4.54, 1.29, 11.17], [-6.05, 3.24, 12.46], [-6.05, 0.0, 13.15], [-6.05, 3.24, 14.43], [-4.54, 0.0, 14.43], [-4.54, 1.96, 14.43], [-4.54, 4.52, 14.43], [-6.05, 0.0, 15.71], [-6.05, 3.24, 16.39], [-6.05, 0.0, 17.67], [-4.54, 3.24, 17.67], [-4.54, 5.21, 17.67], [-4.54, 1.28, 17.67], [-6.05, 3.24, 18.95], [-6.05, 0.0, 19.63], [-6.06, 3.24, 20.95], [-4.54, 6.48, 20.9], [-4.54, 1.95, 20.92], [-4.54, 4.53, 20.92], [-6.06, 6.48, 22.2], [-6.06, 3.24, 22.91], [-6.06, -0.0, 24.13], [-4.55, 3.24, 24.31], [-4.55, 5.25, 24.31], [-4.54, 1.22, 24.29], [-6.06, 3.22, 25.45], [-3.03, 0.01, 6.6], [-3.02, 3.24, 8.01], [-1.52, 0.0, 7.76], [-1.51, 2.02, 7.8], [-1.51, 4.47, 7.79], [-3.03, 6.48, 9.16], [-3.03, 3.25, 9.92], [-3.03, 0.0, 11.13], [-1.51, 3.24, 11.21], [-1.51, 5.2, 11.17], [-1.51, 1.29, 11.17], [-3.03, 3.24, 12.46], [-3.03, 0.0, 13.15], [-3.03, 3.24, 14.43], [-1.51, 0.0, 14.43], [-1.51, 1.96, 14.43], [-1.51, 4.52, 14.43], [-3.03, 0.0, 15.71], [-3.03, 3.24, 16.39], [-3.03, 0.0, 17.67], [-1.51, 3.24, 17.67], [-1.51, 5.21, 17.67], [-1.51, 1.28, 17.67], [-3.03, 3.24, 18.95], [-3.03, 0.0, 19.63], [-3.03, 3.24, 20.95], [-1.51, 6.48, 20.9], [-1.51, 1.95, 20.92], [-1.51, 4.53, 20.92], [-3.03, 6.48, 22.2], [-3.03, 3.24, 22.91], [-3.03, 6.48, 24.13], [-1.52, 3.23, 24.31], [-1.52, 5.25, 24.3], [-1.52, 1.22, 24.3], [-3.04, 3.23, 25.45], [-0.0, 0.01, 6.6], [-9.08, 3.24, 8.01], [-7.57, 0.0, 7.76], [-7.56, 2.02, 7.8], [-7.56, 4.47, 7.79], [-0.0, 6.48, 9.16], [-0.0, 3.25, 9.92], [-9.08, 0.0, 11.13], [-7.57, 3.24, 11.21], [-7.57, 5.2, 11.17], [-7.57, 1.29, 11.17], [0.0, 3.24, 12.46], [0.0, 0.0, 13.15], [0.0, 3.24, 14.43], [-7.57, 0.0, 14.43], [-7.57, 1.96, 14.43], [-7.57, 4.52, 14.43], [0.0, 0.0, 15.71], [0.0, 3.24, 16.39], [0.0, 0.0, 17.67], [-7.57, 3.24, 17.67], [-7.57, 5.21, 17.67], [-7.57, 1.28, 17.67], [0.0, 3.24, 18.95], [0.0, 0.0, 19.63], [-0.0, 3.24, 20.95], [-7.57, 6.48, 20.9], [-7.57, 1.95, 20.92], [-7.57, 4.53, 20.92], [-9.08, 6.48, 22.2], [-9.08, 3.24, 22.91], [-9.09, -0.01, 24.13], [-7.58, 3.24, 24.32], [-7.57, 5.25, 24.31], [-7.58, 1.22, 24.3], [-0.01, 3.23, 25.45], [-0.4, 1.72, 44.5], [-1.49, 0.75, 44.5], [-1.52, 0.71, 41.16], [-0.43, 1.67, 41.17], [-0.42, 1.7, 37.83], [-1.51, 0.74, 37.83], [-1.52, 0.73, 34.58], [-0.42, 1.7, 34.58], [-0.39, 1.79, 31.33], [-1.48, 0.82, 31.32], [-1.49, 0.76, 28.01], [-0.4, 1.73, 28.08], [-2.05, 3.49, 44.5], [-3.14, 2.52, 44.5], [-3.18, 2.47, 41.16], [-2.08, 3.44, 41.17], [-2.07, 3.47, 37.83], [-3.17, 2.5, 37.83], [-3.17, 2.5, 34.58], [-2.07, 3.47, 34.58], [-2.04, 3.55, 31.33], [-3.13, 2.59, 31.33], [-3.14, 2.53, 28.05], [-2.05, 3.5, 28.13], [-1.22, 5.85, 44.5], [-2.32, 4.88, 44.5], [-2.35, 4.83, 41.16], [-1.26, 5.8, 41.17], [-1.25, 5.83, 37.83], [-2.34, 4.86, 37.83], [-2.34, 4.86, 34.58], [-1.25, 5.82, 34.58], [-1.21, 5.91, 31.33], [-2.31, 4.95, 31.33], [-2.32, 4.88, 28.03], [-1.22, 5.85, 27.97], [-4.52, 2.9, 44.5], [-5.62, 1.93, 44.5], [-5.65, 1.88, 41.16], [-4.56, 2.85, 41.17], [-4.55, 2.88, 37.83], [-5.64, 1.91, 37.83], [-5.64, 1.91, 34.58], [-4.55, 2.88, 34.58], [-4.51, 2.96, 31.33], [-5.61, 2.0, 31.33], [-5.62, 1.95, 28.04], [-4.52, 2.91, 28.09], [-3.7, 5.26, 44.5], [-4.79, 4.29, 44.5], [-4.83, 4.24, 41.16], [-3.73, 5.21, 41.17], [-3.72, 5.24, 37.83], [-4.82, 4.27, 37.83], [-4.82, 4.27, 34.58], [-3.72, 5.23, 34.58], [-3.69, 5.32, 31.32], [-4.78, 4.36, 31.33], [-4.8, 4.29, 28.06], [-3.7, 5.26, 27.99], [-2.87, 1.13, 44.5], [-3.97, 0.16, 44.5], [-4.0, 0.12, 41.16], [-2.91, 1.08, 41.17], [-2.9, 1.11, 37.83], [-3.99, 0.15, 37.83], [-3.99, 0.14, 34.58], [-2.9, 1.11, 34.58], [-2.86, 1.2, 31.33], [-3.96, 0.23, 31.32], [-3.97, 0.17, 27.97], [-2.87, 1.14, 27.97], [-7.0, 2.31, 44.5], [-8.1, 1.34, 44.5], [-8.13, 1.3, 41.16], [-7.03, 2.26, 41.17], [-7.02, 2.29, 37.83], [-8.12, 1.33, 37.83], [-8.12, 1.32, 34.58], [-7.03, 2.29, 34.58], [-6.99, 2.38, 31.34], [-8.08, 1.41, 31.33], [-8.1, 1.35, 28.05], [-7.0, 2.31, 28.12], [-6.18, 4.67, 44.5], [-7.27, 3.7, 44.5], [-7.3, 3.65, 41.16], [-6.21, 4.62, 41.17], [-6.2, 4.65, 37.83], [-7.29, 3.68, 37.83], [-7.29, 3.68, 34.58], [-6.2, 4.65, 34.58], [-6.17, 4.73, 31.33], [-7.26, 3.77, 31.34], [-7.27, 3.71, 28.13], [-6.18, 4.68, 28.09], [-5.35, 0.54, 44.5], [-6.44, 6.06, 44.5], [-6.48, 6.01, 41.16], [-5.38, 0.49, 41.17], [-5.37, 0.52, 37.83], [-6.47, 6.04, 37.83], [-6.47, 6.04, 34.58], [-5.38, 0.52, 34.58], [-5.34, 0.61, 31.32], [-6.43, 6.13, 31.32], [-6.44, 6.06, 28.0], [-5.35, 0.55, 27.94], [-8.65, 4.08, 44.5], [-0.67, 3.11, 44.5], [-0.7, 3.06, 41.16], [-8.69, 4.03, 41.17], [-8.68, 4.06, 37.83], [-0.69, 3.09, 37.83], [-0.69, 3.09, 34.58], [-8.68, 4.06, 34.58], [-8.64, 4.14, 31.34], [-0.66, 3.18, 31.34], [-0.66, 3.12, 28.12], [-8.65, 4.09, 28.16], [-7.83, -0.05, 44.5], [-8.92, 5.47, 44.5], [-8.95, 5.42, 41.16], [-7.86, 6.39, 41.17], [-7.85, 6.42, 37.83], [-8.94, 5.45, 37.83], [-8.95, 5.45, 34.58], [-7.85, 6.41, 34.58], [-7.82, 0.02, 31.33], [-8.91, 5.54, 31.33], [-8.92, 5.47, 28.04], [-7.83, 6.44, 27.97]], "largest_force_eV_per_A": 0.039}, "run_times": ["structure search with the learned potential PET-MAD and D3 (240 atoms): 972 s on 16 vCPUs (AMD EPYC).", "r²SCAN+rVV10 potentials and edges of a bulk crystal in our DFT code, 2 runs (4 to 6 atoms): 3 s each on 16 vCPUs (AMD EPYC).", "HSE06 band edges of a bulk crystal in our DFT code, 2 runs (4 to 6 atoms): 4 to 5 s each on 16 vCPUs (AMD EPYC, Intel Xeon).", "r²SCAN+rVV10 relaxation of a slab in our DFT code, 3 runs (108 to 240 atoms): 52 to 920 s each on 16 vCPUs (Intel Xeon).", "r²SCAN+rVV10 single point of a slab in our DFT code, 3 runs (108 to 240 atoms): 62 to 355 s each on 16 vCPUs (Intel Xeon)."]}